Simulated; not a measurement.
{"material": "Pnma GeS(001) on Cmc2₁ Si₂N₂O(110)", "family": "junctions of semiconductors and insulators", "design": {"substrate": "Si2N2O", "film": "GeS", "fit": 1}, "method": "One abrupt interface between two stoichiometric slabs in vacuum, at 0 K, with the film strained to the substrate. Indices are on the axes of each space group's standard setting. Each crystal was relaxed beforehand in r²SCAN+rVV10 in VASP. The learned potential PET-MAD ranked its faces and endings, and with D3 chose the arrangement, and but for magnetic metals and some other magnets set the film's thinning and inner displacements and each slab's far face, which DFT holds as they are. r²SCAN+rVV10 in our DFT code (PAW, 480 eV, dipole correction) relaxed up to 6 Å on each side of the interface, and the same atoms of each slab alone, for up to three pairs of endings. The values are those of the pair with the highest work of separation less the cost of its two cuts, which is the potential's less what the bare slabs gain in DFT. Band edges are those of the unstrained bulk crystals in HSE06, plus any spin–orbit shift from r²SCAN in VASP, lined up by the atoms' potentials in each slab's middle, and followed to the interface along any field there.", "check_against_measurements": {"summary": "The valence offsets were compared with published measurements on 103 pairs, whatever face was measured, and the conduction offsets on 40, many of them derived from measured gaps. They were 0.91 and 0.93 eV off (root mean square). Half of the valence offsets were within 0.38 eV, but 19 missed by over 1 eV, and the worst by 3.9 eV. Sorted afterwards, those with a face that is said to be made neutral by a partly filled plane, or with a warning of a field, did no better than predicting no change, and those with a gap of over 6 eV were about 1.2 eV off. The work and the dipole are unchecked. About a fifth of the library was added after this comparison: most of its magnets, ordered alloys and semimetals, every crystal of over 24 atoms, and those with Pr, Nd or a noble gas.", "properties": {"valence offset": {"bar": "missed, with a mean error in a change of 0.92 eV, against a bar of 0.35 and 1.76 for predicting no change", "least_change_taken_as_resolved": "0.95 eV"}, "conduction offset": {"bar": "missed, with a mean error in a change of 0.70 eV, against a bar of 0.35 and 1.42 for predicting no change", "least_change_taken_as_resolved": "0.95 eV"}}}, "warnings": ["Nothing tests how far the two crystals would react in time, or whether this interface could be grown. Other faces, endings or oxygen contents can give very different values."], "caution": "Some of these results are doubtful; see the notes after them.", "substrate": {"formula": "Si2N2O", "space_group": "Cmc2_1", "lattice_lengths_A": [8.874, 5.489, 4.849], "face": "(110)", "cells_in_the_ending": 1, "outer_planes_before_relaxing": "SiN, O at 0.6 Å, N at 1.2 Å, Si₂ at 1.6 Å", "on_the_relaxed_bare_face": "each element's outermost atom lies at a depth of 0.0 Å for N, 0.4 Å for Si and 0.5 Å for O", "hse06_gap_eV": 6.65, "r2scan_rvv10_gap_without_spin_orbit_coupling_eV": 5.54, "spin_orbit_coupling_included": false, "bare_ionisation_energy_eV": 7.83, "bare_electron_affinity_eV": 1.18}, "film": {"formula": "GeS", "space_group": "Pnma", "lattice_lengths_A": [10.519, 3.602, 4.409], "face": "(001)", "cells_in_the_ending": 1, "outer_planes_before_relaxing": "Ge, S₂ at 1.6 Å, Ge at 2.2 Å", "on_the_relaxed_bare_face": "each element's outermost atom lies at a depth of 0.0 Å for Ge and 1.2 Å for S", "note": "The lattice lengths are the unstrained crystal's, and the bare levels the strained film's.", "hse06_gap_eV": 1.69, "r2scan_rvv10_gap_without_spin_orbit_coupling_eV": 1.3, "spin_orbit_coupling_included": true, "bare_ionisation_energy_eV": 5.13, "bare_electron_affinity_eV": 3.44}, "fit": "2 cells of GeS(001) on 3 of Si₂N₂O(110), with [010] along [1-12], in 75.9 Å² and 200 atoms; the film is strained by +4.1% and −3.8% in the plane and +0.3% along its normal", "values": {"valence_offset_eV": 1.83, "conduction_offset_eV": -3.13, "work_of_separation_J_per_m2": 0.97, "shortest_distance_across_A": 1.84, "interface_dipole_eV": -0.87, "alignment": "straddling (type I), with the lower conduction edge in GeS and the higher valence edge in GeS"}, "standard_errors": {}, "definitions": {"valence_offset_eV": "The film's valence edge less the substrate's.", "conduction_offset_eV": "The film's conduction edge less the substrate's.", "work_of_separation_J_per_m2": "The energy to part the interface into two relaxed slabs, with the film still strained.", "shortest_distance_across_A": "The shortest distance between an atom of the substrate and one of the film.", "interface_dipole_eV": "How far joining raises the film's levels against the substrate's, from where a common vacuum level puts them."}, "search": ["the learned potential PET-MAD, with D3's dispersion, relaxed 32 placings, and has a work of separation of 0.92 J/m² for this one", "Si₂N₂O ends, before relaxing and in one cell of its face, in SiN, O at 0.6 Å, N at 1.2 Å, Si₂ at 1.6 Å", "GeS ends, before relaxing and in one cell of its face, in Ge, S₂ at 1.6 Å, Ge at 2.2 Å"], "other_endings": [], "bonding": "shortest distance across 1.84 Å (Ge–N, the film's atom first); contacts within 1.17 times their covalent radii and 0.7 Å of both atoms' shortest: Ge–N 2.6 per nm² at 1.84–1.90 Å, S–Si 1.3 per nm² at 2.20 Å, Ge–Si 1.3 per nm² at 2.34 Å", "structure": {"cell_A": [[4.849, 5.217, 0.0], [-9.698, 5.217, 0.0], [0.0, 0.0, 56.0]], "symbols": "N Si O N Si Si N O Si N N Si O N Si Si N O Si N N Si O N Si Si N O Si N N Si O N Si Si N O Si N N Si O N Si Si N O Si N N Si O N Si Si N O Si N N Si O N Si Si N O Si N N Si O N Si Si N O Si N N Si O N Si Si N O Si N N Si O N Si Si N O Si N N Si O N Si Si N O Si N N Si O N Si Si N O Si N Ge S S Ge Ge S S Ge Ge S S Ge Ge S S Ge Ge S S Ge Ge S S Ge Ge S S Ge Ge S S Ge Ge S S Ge Ge S S Ge Ge S S Ge Ge S S Ge Ge S S Ge Ge S S Ge Ge S S Ge Ge S S Ge Ge S S Ge Ge S S Ge Ge S S Ge Ge S S Ge", "substrate_atoms": 120, "positions_from_the_learned_potential_A": [[-4.12, 7.48, 7.49], [-2.62, 7.84, 7.91], [-6.88, 4.1, 8.02], [-1.67, 6.68, 8.65], [0.03, 6.9, 8.89], [-7.27, 5.22, 9.17], [-4.1, 5.41, 9.46], [-4.63, 7.99, 10.12], [-4.85, 4.31, 10.57], [-6.53, 4.71, 10.63], [-4.1, 9.72, 12.11], [-7.28, 4.88, 12.18], [-2.17, 6.39, 12.71], [-6.52, 3.77, 13.27], [-4.85, 4.01, 13.58], [-2.43, 7.55, 13.82], [-4.1, 7.78, 14.14], [-9.44, 5.16, 14.7], [-0.0, 6.67, 15.23], [-1.68, 7.06, 15.3], [-4.1, 6.82, 16.77], [-2.43, 7.21, 16.84], [-2.17, 8.72, 17.38], [-1.68, 6.1, 17.94], [-0.0, 6.34, 18.25], [-7.27, 4.66, 18.49], [-8.95, 4.89, 18.81], [-4.59, 7.49, 19.37], [-4.86, 3.79, 19.89], [-6.53, 4.19, 19.97], [-4.12, 9.18, 21.46], [-7.3, 4.4, 21.5], [-2.16, 5.85, 21.99], [-1.66, 8.5, 22.56], [-4.83, 3.44, 22.85], [-2.4, 7.04, 23.07], [-4.05, 7.24, 23.44], [-4.59, 9.82, 24.11], [-0.0, 6.1, 24.46], [-1.63, 6.59, 24.55], [0.73, 2.26, 7.49], [2.23, 2.62, 7.91], [2.81, 4.1, 8.02], [-6.52, 6.68, 8.65], [-4.82, 6.9, 8.89], [2.43, 5.22, 9.17], [-8.95, 5.41, 9.46], [0.22, 2.77, 10.12], [-4.85, 9.53, 10.57], [3.17, 4.71, 10.63], [0.75, 4.51, 12.11], [2.42, 4.88, 12.18], [-7.02, 6.39, 12.71], [3.17, 3.77, 13.27], [-4.85, 9.22, 13.58], [-7.27, 7.55, 13.82], [0.75, 2.56, 14.14], [0.25, 5.16, 14.7], [-4.85, 6.67, 15.23], [-6.52, 7.06, 15.3], [0.75, 1.61, 16.77], [-7.27, 7.21, 16.84], [2.68, 3.5, 17.38], [-6.52, 6.1, 17.94], [-4.85, 6.34, 18.25], [2.42, 4.66, 18.49], [0.75, 4.89, 18.81], [0.25, 2.27, 19.37], [-4.85, 9.0, 19.91], [3.17, 4.15, 19.96], [0.76, 3.88, 21.45], [2.43, 4.28, 21.52], [-7.11, 5.91, 22.03], [-6.53, 8.44, 22.66], [-4.86, 8.69, 22.96], [-7.24, 6.96, 23.3], [0.75, 1.99, 23.6], [0.2, 4.57, 24.01], [-4.88, 6.08, 24.42], [-6.44, 6.43, 24.66], [-4.12, 2.26, 7.49], [-2.62, 2.62, 7.91], [-2.03, 4.1, 8.02], [-1.67, 1.46, 8.65], [0.03, 1.68, 8.89], [-2.42, 5.22, 9.17], [0.75, 5.41, 9.46], [-4.63, 2.77, 10.12], [-0.0, 4.31, 10.57], [-1.68, 4.71, 10.63], [-4.1, 4.51, 12.11], [-2.43, 4.88, 12.18], [-2.17, 1.17, 12.71], [-1.68, 3.77, 13.27], [-0.0, 4.01, 13.58], [-2.43, 2.33, 13.82], [-4.1, 2.56, 14.14], [-4.59, 5.16, 14.7], [-0.0, 1.45, 15.23], [-1.68, 1.84, 15.3], [0.75, 6.82, 16.77], [-2.43, 1.99, 16.84], [-2.17, 3.5, 17.38], [3.17, 6.1, 17.94], [-0.0, 1.12, 18.25], [-2.43, 4.66, 18.49], [-4.1, 4.89, 18.81], [0.25, 7.49, 19.37], [0.01, 3.78, 19.9], [-1.66, 4.17, 19.95], [-4.08, 3.96, 21.4], [-2.41, 4.32, 21.49], [2.68, 5.81, 22.0], [-1.67, 3.2, 22.58], [0.0, 3.38, 22.92], [-2.42, 1.75, 23.11], [0.73, 7.18, 23.34], [-4.46, 4.56, 23.99], [-0.07, 0.89, 24.65], [-1.74, 1.28, 24.63], [-7.47, 4.39, 48.51], [-4.55, 8.99, 47.22], [-3.57, 5.53, 47.25], [3.42, 5.48, 46.72], [-5.02, 4.41, 45.64], [0.0, 1.38, 45.13], [-3.35, 2.72, 45.07], [-7.96, 4.97, 44.41], [-1.9, 3.8, 43.47], [-4.57, 9.12, 42.82], [-3.6, 5.39, 42.73], [3.48, 5.59, 42.16], [-5.02, 4.28, 41.13], [0.05, 1.48, 40.55], [-3.34, 2.62, 40.51], [-7.96, 5.02, 39.94], [-1.91, 3.73, 38.9], [-4.54, 9.14, 38.34], [-3.6, 5.39, 38.31], [3.48, 5.59, 37.74], [-5.02, 4.28, 36.71], [0.05, 1.48, 36.13], [-3.34, 2.62, 36.09], [-7.96, 5.02, 35.52], [-1.91, 3.73, 34.48], [-4.54, 9.14, 33.92], [-3.6, 5.39, 33.89], [3.48, 5.59, 33.32], [-5.02, 4.28, 32.28], [0.02, 1.51, 31.68], [-3.3, 2.62, 31.63], [-7.93, 5.18, 30.95], [-1.85, 3.77, 30.06], [-4.44, 9.06, 29.43], [-3.73, 5.32, 29.46], [3.85, 5.55, 28.43], [-4.82, 3.97, 27.68], [0.72, 0.9, 26.7], [-2.93, 2.53, 27.52], [-2.77, 6.01, 25.86], [-5.04, 7.0, 48.51], [-6.97, 6.38, 47.22], [-1.14, 8.14, 47.25], [0.99, 2.87, 46.72], [-2.6, 7.02, 45.64], [2.42, 3.98, 45.13], [-0.92, 5.33, 45.07], [-5.53, 7.58, 44.41], [0.52, 6.41, 43.47], [-6.99, 6.52, 42.82], [-1.18, 8.0, 42.73], [1.05, 2.98, 42.16], [-2.6, 6.89, 41.13], [2.48, 4.08, 40.55], [-0.91, 5.23, 40.51], [-5.53, 7.63, 39.94], [0.51, 6.34, 38.9], [-6.96, 6.53, 38.34], [-1.18, 8.0, 38.31], [1.05, 2.98, 37.74], [-2.6, 6.89, 36.71], [2.48, 4.08, 36.13], [-0.91, 5.23, 36.09], [-5.53, 7.63, 35.52], [0.51, 6.34, 34.48], [-6.96, 6.53, 33.92], [-1.18, 8.0, 33.89], [1.05, 2.98, 33.32], [-2.6, 6.89, 32.28], [2.45, 4.13, 31.68], [-0.91, 5.28, 31.72], [-5.64, 7.68, 30.98], [0.58, 6.28, 30.07], [-7.04, 6.71, 29.27], [-1.08, 7.99, 29.52], [0.98, 2.93, 28.15], [-2.66, 6.97, 28.19], [2.66, 4.18, 26.84], [-1.17, 5.3, 27.24], [1.78, 6.17, 25.96]], "relaxed_positions_A": [[-4.12, 7.48, 7.49], [-2.62, 7.84, 7.91], [-6.88, 4.1, 8.02], [-1.67, 6.68, 8.65], [0.03, 6.9, 8.89], [-7.27, 5.22, 9.17], [-4.1, 5.41, 9.46], [-4.63, 7.99, 10.12], [-4.85, 4.31, 10.57], [-6.53, 4.71, 10.63], [-4.1, 9.72, 12.11], [-7.28, 4.88, 12.18], [-2.17, 6.39, 12.71], [-6.52, 3.77, 13.27], [-4.85, 4.01, 13.58], [-2.43, 7.55, 13.82], [-4.1, 7.78, 14.14], [-9.44, 5.16, 14.7], [-0.0, 6.67, 15.23], [-1.68, 7.06, 15.3], [-4.1, 6.82, 16.77], [-2.43, 7.21, 16.84], [-2.17, 8.72, 17.38], [-1.68, 6.1, 17.94], [-0.0, 6.34, 18.25], [-7.27, 4.66, 18.49], [-8.95, 4.89, 18.81], [-4.59, 7.49, 19.37], [-4.86, 3.79, 19.89], [-6.53, 4.19, 19.97], [-4.12, 9.17, 21.47], [-7.3, 4.4, 21.51], [-2.15, 5.86, 22.0], [-1.66, 8.5, 22.57], [-4.83, 3.45, 22.86], [-2.39, 7.04, 23.09], [-4.06, 7.24, 23.45], [-4.6, 9.82, 24.12], [0.0, 6.1, 24.46], [-1.63, 6.58, 24.57], [0.73, 2.26, 7.49], [2.23, 2.62, 7.91], [2.81, 4.1, 8.02], [-6.52, 6.68, 8.65], [-4.82, 6.9, 8.89], [2.43, 5.22, 9.17], [-8.95, 5.41, 9.46], [0.22, 2.77, 10.12], [-4.85, 9.53, 10.57], [3.17, 4.71, 10.63], [0.75, 4.51, 12.11], [2.42, 4.88, 12.18], [-7.02, 6.39, 12.71], [3.17, 3.77, 13.27], [-4.85, 9.22, 13.58], [-7.27, 7.55, 13.82], [0.75, 2.56, 14.14], [0.25, 5.16, 14.7], [-4.85, 6.67, 15.23], [-6.52, 7.06, 15.3], [0.75, 1.61, 16.77], [-7.27, 7.21, 16.84], [2.68, 3.5, 17.38], [-6.52, 6.1, 17.94], [-4.85, 6.34, 18.25], [2.42, 4.66, 18.49], [0.75, 4.89, 18.81], [0.25, 2.27, 19.37], [-4.85, 9.0, 19.91], [3.17, 4.14, 19.97], [0.75, 3.89, 21.46], [2.43, 4.28, 21.52], [-7.11, 5.91, 22.02], [-6.54, 8.44, 22.67], [-4.87, 8.7, 22.97], [-7.24, 6.96, 23.3], [0.74, 1.99, 23.6], [0.2, 4.56, 24.03], [-4.89, 6.07, 24.4], [-6.45, 6.41, 24.66], [-4.12, 2.26, 7.49], [-2.62, 2.62, 7.91], [-2.03, 4.1, 8.02], [-1.67, 1.46, 8.65], [0.03, 1.68, 8.89], [-2.42, 5.22, 9.17], [0.75, 5.41, 9.46], [-4.63, 2.77, 10.12], [-0.0, 4.31, 10.57], [-1.68, 4.71, 10.63], [-4.1, 4.51, 12.11], [-2.43, 4.88, 12.18], [-2.17, 1.17, 12.71], [-1.68, 3.77, 13.27], [-0.0, 4.01, 13.58], [-2.43, 2.33, 13.82], [-4.1, 2.56, 14.14], [-4.59, 5.16, 14.7], [-0.0, 1.45, 15.23], [-1.68, 1.84, 15.3], [0.75, 6.82, 16.77], [-2.43, 1.99, 16.84], [-2.17, 3.5, 17.38], [3.17, 6.1, 17.94], [-0.0, 1.12, 18.25], [-2.43, 4.66, 18.49], [-4.1, 4.89, 18.81], [0.25, 7.49, 19.37], [0.01, 3.78, 19.9], [-1.66, 4.17, 19.96], [-4.09, 3.97, 21.41], [-2.41, 4.33, 21.49], [2.69, 5.82, 22.0], [-1.68, 3.21, 22.58], [0.0, 3.39, 22.92], [-2.42, 1.75, 23.11], [0.73, 7.18, 23.34], [-4.45, 4.55, 24.01], [-0.08, 0.9, 24.65], [-1.75, 1.28, 24.64], [-7.46, 4.38, 48.53], [-4.54, 8.98, 47.25], [-3.56, 5.52, 47.27], [3.43, 5.47, 46.75], [-5.01, 4.4, 45.66], [0.01, 1.37, 45.16], [-3.34, 2.71, 45.1], [-7.95, 4.96, 44.44], [-1.89, 3.79, 43.49], [-4.56, 9.11, 42.84], [-3.59, 5.38, 42.75], [3.49, 5.58, 42.19], [-5.01, 4.27, 41.15], [0.06, 1.46, 40.57], [-3.33, 2.61, 40.54], [-7.95, 5.01, 39.97], [-1.9, 3.72, 38.92], [-4.53, 9.13, 38.37], [-3.59, 5.38, 38.33], [3.49, 5.58, 37.77], [-5.01, 4.27, 36.73], [0.06, 1.46, 36.15], [-3.33, 2.61, 36.11], [-7.95, 5.01, 35.55], [-1.9, 3.72, 34.5], [-4.53, 9.13, 33.95], [-3.59, 5.38, 33.91], [3.49, 5.58, 33.35], [-5.01, 4.27, 32.31], [0.03, 1.49, 31.71], [-3.29, 2.6, 31.64], [-7.94, 5.19, 30.93], [-1.86, 3.76, 30.08], [-4.46, 9.07, 29.42], [-3.75, 5.3, 29.49], [3.85, 5.58, 28.44], [-4.83, 3.93, 27.72], [0.7, 0.89, 26.71], [-2.91, 2.51, 27.55], [-2.75, 6.0, 25.9], [-5.03, 6.98, 48.53], [-6.96, 6.37, 47.25], [-1.13, 8.13, 47.27], [1.0, 2.86, 46.75], [-2.59, 7.01, 45.66], [2.43, 3.97, 45.16], [-0.91, 5.31, 45.1], [-5.53, 7.57, 44.44], [0.53, 6.4, 43.49], [-6.98, 6.5, 42.84], [-1.17, 7.99, 42.75], [1.06, 2.97, 42.19], [-2.59, 6.88, 41.15], [2.48, 4.07, 40.57], [-0.9, 5.21, 40.54], [-5.52, 7.62, 39.97], [0.52, 6.33, 38.92], [-6.95, 6.52, 38.37], [-1.17, 7.99, 38.33], [1.06, 2.97, 37.77], [-2.59, 6.88, 36.73], [2.48, 4.07, 36.15], [-0.9, 5.21, 36.11], [-5.52, 7.62, 35.55], [0.52, 6.33, 34.5], [-6.95, 6.52, 33.95], [-1.17, 7.99, 33.91], [1.06, 2.97, 33.35], [-2.59, 6.88, 32.31], [2.45, 4.12, 31.71], [-0.91, 5.26, 31.73], [-5.66, 7.67, 30.97], [0.57, 6.27, 30.08], [-7.08, 6.73, 29.26], [-1.1, 7.99, 29.57], [0.93, 2.94, 28.13], [-2.66, 6.96, 28.23], [2.64, 4.2, 26.85], [-1.14, 5.29, 27.3], [1.78, 6.18, 25.97]], "largest_force_eV_per_A": 0.051}, "notes_on_the_results": {"warnings": ["The joined cell has rearranged, moving an atom of Ge in GeS by 2.5 Å, and another search could end elsewhere.", "The crystals have begun to react or mix, and the values include that. These atoms have lost at least half of their shortest bonds to their own crystal, and are bonded to the other: 1 Ge of GeS (from S to N)."]}, "run_times": ["structure search with the learned potential PET-MAD and D3 (200 atoms): 413 s on 16 vCPUs (AMD EPYC).", "r²SCAN+rVV10 potentials and edges of a bulk crystal in our DFT code, 2 runs (8 to 10 atoms): 6 to 12 s each on 16 vCPUs (AMD EPYC, Intel Xeon).", "HSE06 band edges of a bulk crystal in our DFT code, 2 runs (8 to 10 atoms): 6 to 7 s each on 16 vCPUs (AMD EPYC).", "r²SCAN+rVV10 relaxation of a slab in our DFT code, 3 runs (80 to 200 atoms): 38 to 291 s each on 16 vCPUs (AMD EPYC).", "r²SCAN+rVV10 single point of a slab in our DFT code, 3 runs (80 to 200 atoms): 36 to 183 s each on 16 vCPUs (AMD EPYC)."]}